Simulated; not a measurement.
{"subject": "a clean grain boundary", "material": "TaC (rock salt)", "boundary": "Σ13 (320)[001] symmetric tilt boundary", "method": "Plane-wave PAW DFT in our DFT code, at 0 K, without vibrations or spin–orbit coupling. The cell is a periodic bicrystal of 80 atoms, with two equivalent boundaries about 13 Å apart. r²SCAN relaxed its atoms (to 0.01 eV/Å, from a shaken start in place of the program's test for saddles) and its third vector, with the other two held at r²SCAN's bulk lattice. The boundary's energy is the bicrystal's excess over the perfect crystal, on the same k-points in the plane. The work of separation is the energy to part one boundary into two faces in the same repeat, so it has no plastic work and no larger reconstruction. The faces are as the cut leaves them, and may keep part of the boundary. r²SCAN relaxed the faces on a coarser mesh, and their energy is on the bicrystal's. The values in PBEsol and RPBE are single points on r²SCAN's structures, scaled evenly to each method's own bulk volume. The bicrystal's mesh has 102 k-points, a Gaussian smearing of 0.15 eV is extrapolated to none, and the smooth cutoff's middle is 450 eV in r²SCAN, 450 eV in PBEsol and 450 eV in RPBE. The search for lower electronic states was on for these energies.", "search": "Potentials only proposed the structures. 1,206 trials, many with annealing, varied the grains' slide and the boundary's number of atoms, in repeats of up to 2 coincidence cells, at the crystal's own composition. Most ran on the learned potential NEP89, and the learned potential PET-MAD ranked the best. The first two searches, which were independent, ended on the same energy. r²SCAN relaxed 5 candidates, and this is the lowest that ended soundly, or the simplest within 0.003 J/m² plus 0.7% of it. The cut is the weakest that the potential found among 64 flat and wavy ones.", "lab_check": "Our energies of conducting compounds' boundaries have no lab check, as we found no usable measurement.", "our_tests": "These are of samples from all our crystals. Of 62 boundaries searched again, about three times as long and from other seeds, 4 fell by 3 to 5% in energy and no other by over 1%. In 30, grains 1.7 times as thick changed the energy by 1.3% on average (at most 6.5%), and the excess volume by 0.03 Å (10% of its mean). Relaxing 13 again, with no symmetry and the program's own tolerances and test for saddles, left 12 within 0.5%, while one grain of the other transformed. On six, VASP's r²SCAN was within 3% of our DFT code's in the work of separation, and in the energy within 4%, or 0.003 J/m² for a twin of 0.02.", "doubts": ["Its work of separation is an upper bound, as a larger repeat or a further search may find a weaker cut."], "geometry": {"relation": "The upper grain is the lower one turned by 180° about the boundary's normal.", "disorientation_deg": 22.6, "lower_grain's_directions": {"x": "[001]", "y": "[2-30]"}, "r²SCAN_lattice_constants_A": [4.462, 4.462, 4.462], "in_series": ["symmetric tilt about [001], at 67.4° (the tilt angle, which is 0° on (100))"]}, "boundary_energy_J_m2": {"r²SCAN": 2.138, "PBEsol": 2.348, "RPBE": 1.973}, "work_of_separation_J_m2": {"r²SCAN": 2.62, "PBEsol": 2.87, "RPBE": 1.99}, "agreement": "The methods agree on the sign of the boundary's energy, and span 18% of r²SCAN's value. The methods agree on the sign of the work of separation, and span 34% of r²SCAN's value.", "r²SCAN_plain_faces": {"about": "r²SCAN relaxed the perfect crystal's slab, 14 Å thick or more and in its smallest repeat, at the flat cut on this plane that the potential found weakest. Where the grains' planes differ, it's the mean of their two slabs. They weren't rebuilt, and here lie well above the faces that the boundary's own cut leaves. The work to those faces is the work of that cleaving less the boundary's energy.", "work_of_cleaving_the_perfect_crystal_J_m2": 5.86, "work_of_separation_to_those_faces_J_m2": 3.72}, "r²SCAN_form": {"about": "A bond joins unlike atoms within 2.79 Å, so any between like atoms go uncounted. An atom is disturbed if its nearest shells, of twelve or more atoms, lie, as a root mean square, over a tenth of the shortest bond from their places in either grain. A hole's radius is the distance from its middle to the nearest nucleus. Counts are for one boundary.", "excess_volume_A3_per_A2": 0.52, "repeat_in_coincidence_cells": 1, "repeat's_area_A2": 35.9, "the_boundary's_plane_is": "no mirror or glide plane", "disturbed_atoms_per_nm2": 47.4, "net_bonds_missing_per_nm2": 11.1, "bonds_cut_in_separation_per_nm2": 16.7, "shortest_distances_A": {"bicrystal": {"C–C": 2.72, "C–Ta": 2.06, "Ta–Ta": 2.91}, "bulk": {"C–C": 3.16, "C–Ta": 2.23, "Ta–Ta": 3.16}}, "roomiest_hole's_radius_A": {"bicrystal": 2.27, "bulk": 1.93}}, "r²SCAN_sites": {"about": "The 12 most disturbed of the boundary's unlike sites, and then the bulk's.", "columns": ["element", "height_over_the_boundary_A", "in_each_repeat", "bonds", "shortest_bond_A", "mean_bond_A", "voronoi_volume_A3", "bader_charge_e"], "rows": [["Ta", 1.36, 1, 5, 2.06, 2.16, 12.2, 1.82], ["C", 1.25, 1, 5, 2.07, 2.16, 12.2, -1.79], ["C", -0.42, 1, 5, 2.21, 2.26, 14.4, -1.9], ["Ta", -0.57, 1, 5, 2.11, 2.28, 14.2, 1.83], ["Ta", -1.55, 1, 5, 2.08, 2.19, 12.6, 1.73], ["C", -1.47, 1, 5, 2.09, 2.19, 12.2, -1.8], ["Ta", 2.45, 1, 5, 2.07, 2.17, 12.3, 1.95], ["Ta", 1.26, 1, 6, 2.18, 2.31, 12.3, 1.99], ["C", 2.29, 1, 5, 2.07, 2.2, 13.2, -1.88], ["C", -0.16, 1, 6, 2.17, 2.21, 10.8, -2.0], ["Ta", -2.26, 1, 6, 2.09, 2.27, 11.6, 2.05], ["Ta", -0.15, 1, 6, 2.09, 2.22, 10.9, 1.98], ["Ta", "bulk", null, 6, 2.23, 2.23, 11.1, 2.01], ["C", "bulk", null, 6, 2.23, 2.23, 11.1, -2.01]]}, "r²SCAN_other_forms": [{"repeat_in_coincidence_cells": 2, "boundary_energy_J_m2": 2.435, "excess_volume_A3_per_A2": 0.41}, {"repeat_in_coincidence_cells": 2, "boundary_energy_J_m2": 2.491, "excess_volume_A3_per_A2": 0.47}], "r²SCAN_structure": {"about": "The relaxed bicrystal, in Cartesian Å. One boundary lies at z = 12.90, and the other at about 0.", "cell": [[4.462, 0.0, 0.0], [2.231, 8.044, 0.0], [0.0, 0.0, 25.8]], "atoms": ["C 3.35 1.89 1.25", "Ta 5.58 5.15 1.26", "Ta 1.12 1.93 1.36", "C 3.35 5.10 1.46", "C 1.12 0.08 2.29", "Ta 3.35 0.21 2.45", "C 1.12 3.26 2.93", "Ta 3.35 3.31 2.94", "Ta 3.35 6.35 3.42", "C 5.58 6.27 3.43", "C 3.35 1.38 4.18", "Ta 1.12 1.32 4.29", "Ta 5.58 4.49 4.71", "C 3.35 4.46 4.76", "C 3.35 7.53 5.38", "Ta 5.58 7.55 5.43", "Ta 3.35 2.58 6.01", "C 1.12 2.63 6.03", "Ta 3.35 5.72 6.54", "C 5.58 5.69 6.62", "C 3.35 0.76 7.27", "Ta 1.12 0.75 7.29", "C 3.35 3.83 7.83", "Ta 1.12 3.85 7.85", "Ta 5.58 6.96 8.44", "C 3.35 6.95 8.49", "C 1.12 1.97 9.14", "Ta 3.35 1.95 9.17", "Ta 3.35 5.04 9.66", "C 5.58 5.07 9.66", "C 3.35 0.19 10.46", "Ta 1.12 0.23 10.64", "Ta 1.12 3.28 10.96", "C 3.35 3.21 10.98", "Ta 5.58 6.29 11.35", "C 3.35 6.34 11.43", "Ta 3.35 1.59 12.33", "C 1.12 1.45 12.48", "C 5.58 4.54 12.74", "Ta 3.35 4.61 12.75", "C 3.35 6.15 14.15", "Ta 1.12 2.89 14.16", "Ta 5.58 6.12 14.26", "C 3.35 2.95 14.36", "C 5.58 7.96 15.19", "Ta 3.35 7.84 15.35", "C 5.58 4.78 15.83", "Ta 3.35 4.73 15.84", "Ta 3.35 1.70 16.32", "C 1.12 1.78 16.33", "C 3.35 6.67 17.08", "Ta 5.58 6.73 17.19", "Ta 1.12 3.55 17.61", "C 3.35 3.58 17.66", "C 3.35 0.52 18.28", "Ta 1.12 0.50 18.33", "Ta 3.35 5.47 18.91", "C 5.58 5.41 18.93", "Ta 3.35 2.33 19.44", "C 1.12 2.35 19.52", "C 3.35 7.28 20.17", "Ta 5.58 7.30 20.19", "C 3.35 4.22 20.73", "Ta 5.58 4.19 20.75", "Ta 1.12 1.09 21.34", "C 3.35 1.10 21.39", "C 5.58 6.07 22.04", "Ta 3.35 6.10 22.07", "Ta 3.35 3.00 22.56", "C 1.12 2.97 22.56", "C 3.35 7.85 23.36", "Ta 5.58 7.81 23.54", "Ta 5.58 4.76 23.86", "C 3.35 4.83 23.88", "Ta 1.12 1.76 24.25", "C 3.35 1.71 24.34", "Ta 3.35 6.45 25.23", "C 5.58 6.60 25.38", "C 1.12 3.51 25.64", "Ta 3.35 3.44 25.65"]}, "run_times": ["search for the boundary's low forms, on the learned potential NEP89 (in LAMMPS) and the learned potential PET-MAD, 2 runs: 781 to 841 s each on 16 vCPUs (AMD EPYC).", "r²SCAN relaxation of the bulk, in our DFT code (2 atoms): 16 s on 16 vCPUs (AMD EPYC).", "r²SCAN relaxation of one form of the boundary, with single points of it and of the perfect crystal, in our DFT code, 3 runs (76 to 80 atoms): 577 to 1,183 s each on 16 vCPUs (AMD EPYC 9755, Intel Xeon, Intel Xeon Platinum 8488C).", "r²SCAN relaxation of one form of the boundary, with single points of it and of the perfect crystal, in our DFT code (160 atoms): 1,456 s on 32 vCPUs (AMD EPYC 9755).", "r²SCAN relaxation of one form of the boundary, with single points of it and of the perfect crystal, in our DFT code (156 atoms): 56 s on one H100.", "r²SCAN single points of the bicrystal and the perfect crystal, in our DFT code, 3 runs (80 to 160 atoms): 71 to 126 s each on one H100.", "search for the weakest cut, on the learned potential PET-MAD (80 atoms): 63 s on 16 vCPUs (Intel Xeon).", "r²SCAN relaxation and single point of the cleaved cell, in our DFT code, 2 runs (46 to 80 atoms): 29 to 69 s each on one H100.", "PBEsol relaxation of the bulk, in our DFT code (2 atoms): 16 s on 16 vCPUs (AMD EPYC).", "PBEsol single points of the bicrystal and the perfect crystal, in our DFT code (80 atoms): 41 s on one H100.", "PBEsol single point of the cleaved cell, in our DFT code (80 atoms): 29 s on one H100.", "RPBE relaxation of the bulk, in our DFT code (2 atoms): 18 s on 16 vCPUs (AMD EPYC).", "RPBE single points of the bicrystal and the perfect crystal, in our DFT code (80 atoms): 28 s on one H100.", "RPBE single point of the cleaved cell, in our DFT code (80 atoms): 32 s on one H100.", "search for the perfect crystal's weakest flat cut, on the learned potential PET-MAD (46 atoms): 20 s on 8 vCPUs (AMD EPYC)."]}